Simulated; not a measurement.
{"material": "amorphous Al₃₅Si₂₅Mg₂₂La₁₈ oxide", "family": "silicate, aluminate and oxynitride glasses", "design": {"Al": 35, "Mg": 22, "Sr": 0, "La": 18, "Y": 0, "Sc": 0, "Ta": 0, "Ti": 0, "nitrogen": 0}, "nominal_atomic_percent": {"Al": 13.92, "Si": 9.94, "Mg": 8.75, "La": 7.16, "O": 60.24}, "method": "One small cell of this glass, which a learned potential quenched from the melt. r²SCAN in the DFT code relaxed the atoms without spin, in a cell whose volume the potential had set, and HSE06 was run on the result. A gap lies between a cell's highest filled and lowest empty levels at Γ, so tail and defect states count. The formation energy is from the elements' crystals and O₂ and N₂ molecules, with no correction. The quench is many orders of magnitude faster than any real melt's, and the glass has no hydrogen or pores, so a deposited film may be denser or lighter. This composition may crystallise or unmix when it is really melted.", "check_against_measurements": "None of these values has been checked against measurements.", "atoms_in_the_cell": {"Al": 11, "La": 5, "Mg": 7, "O": 47, "Si": 8}, "shows_crystalline_order": false, "formation_energy_ev_per_atom": -3.147, "r2scan_gap_ev": 4.166, "hse06_gap_ev": 5.222, "relaxation": {"converged": true, "steps": 7, "energy_change_ev": -0.08, "largest_force_left_ev_per_angstrom": 0.051}, "structure_from_the_learned_potential": {"cubic_cell_side_angstrom": 10.069, "positions_angstrom": {"Al": [[2.692, 2.882, 8.934], [7.776, 9.514, 0.571], [2.219, 3.622, 4.661], [7.601, 1.765, 2.928], [7.475, 0.392, 5.889], [5.288, 1.768, 7.399], [0.911, 8.185, 8.788], [1.892, 6.482, 3.477], [0.074, 5.413, 5.616], [2.206, 8.851, 1.312], [5.047, 7.73, 0.229]], "La": [[10.029, 4.863, 8.952], [1.086, 1.064, 6.737], [7.273, 7.234, 7.795], [0.492, 1.605, 0.837], [4.84, 1.163, 0.76]], "Mg": [[5.102, 4.662, 6.168], [4.751, 10.008, 4.504], [2.614, 4.126, 1.36], [6.048, 4.686, 1.765], [9.733, 4.313, 2.614], [7.639, 8.866, 3.381], [9.776, 8.224, 5.691]], "O": [[7.918, 8.92, 6.505], [3.591, 6.83, 3.523], [6.462, 3.091, 3.313], [8.777, 4.877, 4.507], [9.688, 7.325, 9.747], [8.517, 1.382, 6.95], [8.769, 0.364, 9.498], [1.0, 2.55, 8.566], [6.561, 8.522, 9.905], [1.952, 6.778, 8.675], [7.662, 0.564, 4.187], [1.204, 7.39, 1.945], [7.461, 5.275, 9.057], [3.587, 5.514, 6.867], [1.368, 9.392, 9.976], [1.124, 4.053, 5.947], [5.265, 6.577, 1.513], [3.64, 1.831, 7.91], [1.705, 1.999, 4.26], [8.219, 2.922, 8.976], [5.749, 0.829, 6.019], [2.898, 9.895, 4.995], [4.076, 3.478, 4.849], [4.293, 3.886, 2.289], [1.834, 0.055, 2.447], [0.322, 9.901, 4.699], [8.786, 8.625, 1.733], [5.672, 8.462, 3.521], [5.984, 3.434, 0.225], [0.712, 4.004, 0.868], [3.064, 4.585, 9.301], [7.052, 0.643, 1.621], [2.826, 2.249, 0.512], [0.891, 6.778, 4.838], [5.953, 3.456, 7.582], [6.26, 5.829, 3.54], [4.624, 6.826, 8.878], [9.416, 6.176, 7.029], [6.676, 5.805, 5.991], [8.257, 7.395, 4.433], [4.565, 1.36, 3.143], [9.086, 2.462, 2.415], [0.618, 9.014, 7.321], [3.906, 8.879, 0.902], [1.749, 4.7, 3.276], [8.965, 5.923, 1.803], [6.399, 1.076, 8.631]], "Si": [[3.327, 5.959, 8.361], [6.795, 3.828, 8.979], [4.824, 2.923, 3.47], [7.548, 5.972, 4.619], [9.647, 7.269, 1.332], [8.008, 1.374, 8.484], [1.714, 0.36, 4.042], [5.121, 7.001, 3.098]]}}, "structure_relaxed_by_dft": {"cubic_cell_side_angstrom": 10.069, "positions_angstrom": {"Al": [[2.712, 2.874, 8.955], [7.766, 9.512, 0.578], [2.211, 3.629, 4.643], [7.604, 1.781, 2.931], [7.47, 0.424, 5.895], [5.298, 1.778, 7.412], [0.905, 8.177, 8.774], [1.898, 6.501, 3.491], [0.072, 5.414, 5.608], [2.202, 8.839, 1.297], [5.045, 7.718, 0.213]], "La": [[10.049, 4.82, 8.937], [1.11, 1.029, 6.751], [7.339, 7.231, 7.804], [0.493, 1.603, 0.841], [4.832, 1.123, 0.762]], "Mg": [[5.124, 4.669, 6.174], [4.745, 10.018, 4.499], [2.603, 4.122, 1.368], [6.025, 4.682, 1.777], [9.735, 4.32, 2.62], [7.649, 8.882, 3.399], [9.777, 8.243, 5.65]], "O": [[7.872, 8.932, 6.481], [3.596, 6.865, 3.504], [6.446, 3.099, 3.315], [8.773, 4.885, 4.498], [9.678, 7.323, 9.738], [8.51, 1.397, 6.972], [8.767, 0.338, 9.493], [1.025, 2.538, 8.579], [6.548, 8.53, 9.907], [1.946, 6.765, 8.654], [7.664, 0.585, 4.192], [1.212, 7.387, 1.93], [7.485, 5.258, 9.092], [3.588, 5.468, 6.88], [1.384, 9.382, 9.953], [1.116, 4.044, 5.938], [5.279, 6.573, 1.5], [3.651, 1.834, 7.922], [1.699, 2.018, 4.193], [8.208, 2.879, 9.049], [5.737, 0.862, 6.011], [2.897, 9.936, 4.996], [4.076, 3.466, 4.856], [4.274, 3.89, 2.305], [1.849, 0.045, 2.431], [0.338, 9.913, 4.676], [8.8, 8.631, 1.732], [5.676, 8.489, 3.495], [5.953, 3.434, 0.241], [0.704, 3.971, 0.885], [3.034, 4.585, 9.322], [7.047, 0.642, 1.634], [2.84, 2.243, 0.531], [0.891, 6.788, 4.841], [5.964, 3.46, 7.609], [6.254, 5.853, 3.55], [4.617, 6.811, 8.872], [9.42, 6.168, 7.026], [6.69, 5.816, 5.998], [8.263, 7.405, 4.423], [4.559, 1.361, 3.137], [9.072, 2.486, 2.4], [0.586, 8.997, 7.307], [3.899, 8.859, 0.886], [1.748, 4.728, 3.272], [8.986, 5.926, 1.811], [6.384, 1.049, 8.646]], "Si": [[3.321, 5.939, 8.361], [6.806, 3.817, 9.01], [4.814, 2.92, 3.471], [7.551, 5.987, 4.623], [9.645, 7.265, 1.32], [7.989, 1.353, 8.5], [1.722, 0.378, 4.019], [5.133, 7.027, 3.078]]}}, "run_times": ["a learned potential's quench at 7 K/ps in LAMMPS, 4 melts to a run, 4 runs (397 to 400 atoms): 3,449 to 3,526 s each on 4 vCPUs (AMD EPYC).", "a learned potential's quench of 6 small cells in LAMMPS (78 atoms): 199 s on 4 vCPUs (AMD EPYC).", "r²SCAN relaxation, 6 runs (78 to 83 atoms): 19 to 74 s each on 16 vCPUs (AMD EPYC, Intel Xeon).", "r²SCAN single point, 6 runs (78 to 83 atoms): 6 to 15 s each on 16 vCPUs (AMD EPYC, Intel Xeon).", "HSE06 single point, 6 runs (78 to 83 atoms): 12 to 37 s each on 16 vCPUs (AMD EPYC, Intel Xeon)."]}